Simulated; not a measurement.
{"formula": "K4OsO4", "space_group": "I4/m", "property": "magnetic ground state among collinear orders", "method": {"name": "r²SCAN", "program": "dft", "known_error": "On insulators without a U in our tests, it told rightly whether a magnet has a net moment or is an antiferromagnet in 124 of 135, missed measured ordered moments by 0.4 μB on average, and gave an order to 9 of 22 that really have none. Its competing phases and elements may have used any of our builds. Put on one zero, their energies agreed within 0.13 meV per atom in nine of ten, but about one magnetic run in fifty ended in another state."}, "notes": ["The moments are spins alone, and a site's is that within a sphere whose radius is about 0.4 of its atom's shortest bond. That holds only a third to three quarters of a 4d or 5d ion's spin.", "The values with spin–orbit coupling rest on a further run, with no atom moved and the spins started along c. All the others leave it out.", "With spin–orbit coupling a gap in r²SCAN is usually too narrow, so it needn't be nearer the real one than the gap without.", "The magnetic orders were compared without spin–orbit coupling, which is strong on Os, and can change which is lowest."], "caution": "Some of these results are doubtful; see the notes after them.", "values": {"magnetic_order": "antiferromagnetic", "kind_of_order_is_decided_in_this_method": true, "net_moment_μB_per_formula_unit": 0.0, "site_moments_μB": {"Os": [0.81, -0.81], "O": [0.14, -0.14]}, "with_spin_orbit": {"sizes_of_spin_moments_μB": {"Os": 0.78}}, "without_it_on_the_same_k_points": {"sizes_of_spin_moments_μB": {"Os": 0.81}}, "list_of_orders": [{"order": "the ground state's order (spins opposed in all of the Os–Os pairs at 5.41 Å and half at 6.12 Å)", "energy_meV_per_magnetic_atom": -3.4}, {"order": "spins opposed in none of the Os–Os pairs at 5.41 Å and half at 6.12 Å", "energy_meV_per_magnetic_atom": 0.0}, {"order": "parallel spins", "energy_meV_per_magnetic_atom": 0}, {"order": "spins opposed in none of the Os–Os pairs at 5.41 Å and all at 6.12 Å", "energy_meV_per_magnetic_atom": 0.4}]}, "structure": {"cell": {"a": 7.76, "c": 5.413}, "sites": [["K", "8h", 0.2062, 0.4105, 0], ["Os", "2a", 0, 0, 0], ["O", "8h", 0.0745, 0.767, 0]], "relaxed_in": "r²SCAN", "starting_structure": "a guess, made by putting other elements into another crystal's structure, and relaxing or resizing it with learned potentials"}, "ground_state": {"method": "r²SCAN", "program": "dft", "energy_above_hull_meV_per_atom": 0}, "notes_on_the_results": {"notes": ["By their coarse meshes of k-points, the list's energies can be several meV off.", "Spins are opposed in all of the Os–Os pairs at 5.41 Å and in half at 6.12 Å. The spins form alternating (101) layers, 4.4 Å apart.", "This is the lowest state found from five collinear starts. The list's distances and energies, per Os, are from rougher runs with fewer k-points, on the structure relaxed from parallel spins. With the full k-points, and relaxed only where that promised a gain, this state lies 3.4 meV per Os below parallel spins. Relaxing this order promised next to no gain, so its structure is the one to which the parallel start relaxed. The list leaves out the state without moments, which lies at +784.", "Without a U, the gap in r²SCAN of a compound with moments on an open d shell can be several times too narrow."]}}